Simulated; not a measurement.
{"formula": "SrZnAs2", "space_group": "Pnma", "property": "plasma frequency and Fermi velocity", "method": {"name": "r²SCAN", "program": "The DFT code and BoltzTraP2 26.3.1", "known_error": "In our tests on 28 metals, its plasma frequencies missed the measured ones by 13% in the median and were mostly too high, most of all in the magnets Fe and FeSn, at 1.7 and 2.6 times the measured."}, "notes": ["BoltzTraP2 interpolated the bands from 4968 irreducible k-points. The sums over the Fermi surface are at 300 K, without spin–orbit coupling. The plasma frequency is Drude's, unscreened. All electrons are taken to have one mean free path λ, which isn't calculated. Correlations that make electrons heavier are left out."], "caution": "Some of these results are doubtful; see the notes after them.", "structure": {"cell": {"a": 22.167, "b": 4.033, "c": 4.14}, "sites": [["Sr", "4c", 0.111, 0.25, 0.2072], ["Zn", "4c", 0.25, 0.25, 0.7063], ["As", "4c", 0.0024, 0.25, 0.6928], ["As", "4c", 0.3197, 0.25, 0.2065]], "relaxed_in": "r²SCAN", "starting_structure": "a guess, made by putting other elements into another crystal's structure, and relaxing or resizing it with learned potentials"}, "values": {"plasma_frequency_eV": 1.02, "rms_fermi_velocity_1e5_m_per_s": 4.01, "resistivity_times_mean_free_path_1e-16_ohm_m2": 288, "lowest_plasma_frequency_eV": 0.28, "highest_plasma_frequency_eV": 1.55, "resistivity_times_mean_free_path_along_best_axis_1e-16_ohm_m2": 155, "resistivity_times_mean_free_path_along_worst_axis_1e-16_ohm_m2": 764}, "ground_state": {"method": "r²SCAN", "program": "dft", "energy_above_hull_meV_per_atom": 23, "magnetic_order": "none"}, "notes_on_the_results": {"notes": ["The plasma frequency is 1.55 eV along b, 0.79 along c and 0.28 along a, with a root mean square of 1.02. On their own k-mesh, these sums have 0.057 states per eV and atom at the Fermi level.", "The resistivity times λ is 155 × 10⁻¹⁶ Ω m² along b, 377 along c and 764 along a, with a harmonic mean of 288.", "In this method it has few carriers, whose number rests on a slight overlap of the bands, so these figures are only rough.", "The remaining notes are on the crystal's structure and ground state.", "The ground state's bands, in r²SCAN, touch or overlap only slightly, and that functional can close a real gap."]}, "run_times": {"this_property": ["r²SCAN single point with band energies, 14 runs (16 atoms, 60 k-points): from 12 s (bands at 60 k-points) to 98 s (bands at 1,656 k-points) on 16 vCPUs, summing to 11 min.", "BoltzTraP2, band interpolation and Boltzmann transport, 5 runs (16 atoms, 4 bands): from 3 s (60 irreducible k-points) to 16 s (1,853 irreducible k-points) on 4 vCPUs (AMD EPYC), summing to 29 s.", "BoltzTraP2, band interpolation and Boltzmann transport (16 atoms, 4 bands, 4,968 irreducible k-points): 66 s on 32 vCPUs (AMD EPYC).", "Together these used 3.5 vCPU-hours."]}}